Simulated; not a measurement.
{"series": "Selective deposition: HfCp(NMe₂)₃ [(cyclopentadienyl)tris(dimethylamido)hafnium] on a layer of BuPO₃H₂ [butylphosphonic acid] on each surface", "what_changes": "the surface", "about": "These values are gathered from the members' own records, and the series may have further members that aren't given here. A pair of members is compared in the methods that have both. The methods disagree on it if two put it in opposite orders, each by more than any stated margin, and it's otherwise too close to tell if one is within that margin. Signs are counted likewise. A percentage is null where the mean size is within the margin. Agreement between methods doesn't show that they're right.", "quantities": [{"quantity": "the whole precursor's adsorption energy on the full layer, in eV", "methods_and_checks": ["Plane-wave PAW DFT on slabs in the DFT code. Learned potentials proposed the structures, r²SCAN+rVV10 converged them, and any other method is a single point on those. Energies have no zero-point terms. Each member has the fastest of its searched reactions, by transition-state theory at 250 °C and 10 Pa, so the sort can change along the series. A product can fall back until its by-product leaves, or until a further step uses it up, which is assumed to take a second. An H atom that splits off an arriving molecule on a metal is assumed not to return. The layer is one packing in a small periodic cell, on an ideal slab, and a missing molecule repeats in every cell. A real layer has a range of gaps, and boundaries and dirt, and can spread aside to make room. A co-reactant can also change it, as by hydrolysing a silane's remaining ligands. So these numbers don't say whether a real film grows. No barrier in a layer has been checked against a measurement. Forty cases on layers were searched again, from another seed and with twice the effort. In r²SCAN+rVV10, 76 bound states moved by 0.06 eV on average (5% of the binding), and three were lower by 0.2 to 0.9 eV. 126 reactions' tops moved by 0.15 eV (13% of their mean distance from the gas's level): 12 were lower by 0.2 to 1.3 eV, and 14 higher by 0.2 to 1.0. So the fastest rate at 250 °C moved over a hundredfold on 17 of 75 faces. Both searches share their potentials and their rules for sites, and can miss the same path. These are calculated steps on ideal slabs, and no forecast of whether or where a film grows, even where the methods agree. A rule that we built on such steps called 22 of 50 published cases of selective deposition rightly (44%), where always saying “no selectivity” gets 25."], "members": [{"member": "amorphous HfO₂ with 6.7 OH per nm²", "r²SCAN+rVV10": -0.85, "rev-vdW-DF2": -0.78, "optB88-vdW": -1.14, "HSE06-D3(BJ)": -0.9, "ωB97M-V": -0.98}, {"member": "amorphous SiO₂ with 4.1 OH per nm²", "r²SCAN+rVV10": -0.91, "rev-vdW-DF2": -0.84, "optB88-vdW": -1.25, "HSE06-D3(BJ)": -0.91, "ωB97M-V": -1.04}]}, {"quantity": "the energy of the fastest reaction's top on the full layer, from the reactants, in eV"}, {"quantity": "the whole precursor's adsorption energy on the layer with one molecule missing, in eV", "methods_and_checks": ["Plane-wave PAW DFT on slabs in the DFT code. Learned potentials proposed the structures, r²SCAN+rVV10 converged them, and any other method is a single point on those. Energies have no zero-point terms. Each member has the fastest of its searched reactions, by transition-state theory at 250 °C and 10 Pa, so the sort can change along the series. A product can fall back until its by-product leaves, or until a further step uses it up, which is assumed to take a second. An H atom that splits off an arriving molecule on a metal is assumed not to return. The layer is one packing in a small periodic cell, on an ideal slab, and a missing molecule repeats in every cell. A real layer has a range of gaps, and boundaries and dirt, and can spread aside to make room. A co-reactant can also change it, as by hydrolysing a silane's remaining ligands. So these numbers don't say whether a real film grows. No barrier in a layer has been checked against a measurement. Forty cases on layers were searched again, from another seed and with twice the effort. In r²SCAN+rVV10, 76 bound states moved by 0.06 eV on average (5% of the binding), and three were lower by 0.2 to 0.9 eV. 126 reactions' tops moved by 0.15 eV (13% of their mean distance from the gas's level): 12 were lower by 0.2 to 1.3 eV, and 14 higher by 0.2 to 1.0. So the fastest rate at 250 °C moved over a hundredfold on 17 of 75 faces. Both searches share their potentials and their rules for sites, and can miss the same path. These are calculated steps on ideal slabs, and no forecast of whether or where a film grows, even where the methods agree. A rule that we built on such steps called 22 of 50 published cases of selective deposition rightly (44%), where always saying “no selectivity” gets 25."], "members": [{"member": "amorphous HfO₂ with 6.7 OH per nm²", "r²SCAN+rVV10": -1.22, "rev-vdW-DF2": -1.06, "optB88-vdW": -1.5, "HSE06-D3(BJ)": -1.31, "ωB97M-V": -1.33}, {"member": "amorphous SiO₂ with 4.1 OH per nm²", "r²SCAN+rVV10": -1.03, "rev-vdW-DF2": -0.95, "optB88-vdW": -1.4, "HSE06-D3(BJ)": -1.09, "ωB97M-V": -1.21}]}, {"quantity": "the energy of the fastest reaction's top on the layer with one molecule missing, from the reactants, in eV"}]}